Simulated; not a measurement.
{"film": "amorphous Ga–Zn oxide (Ga:Zn = 1:2)", "defect": "one added O", "series": "Added O atoms in amorphous Ga–Zn oxide (Ga:Zn = 1:2), from site to site", "method": "Plane-wave PAW DFT in our DFT code, at the one k-point (¼, ¼, ¼) and at the film's own fixed lattice. r²SCAN found the structures, with the middle of a smooth cutoff at 330 eV in the searches and then at 540 eV. HSE06, DD-PBE0 and HISS are single points at those structures, at 510 eV. DD-PBE0 has 1/ε∞ = 0.302 of exact exchange, by the film's calculated ε∞, and HISS is a double range-separated hybrid. An even number of electrons was relaxed without spin, and then tested for a lower magnetic state in r²SCAN, but in the hybrids only at a peroxide's saddles with a narrow gap. \"HSE06, relaxed\" is no single point, but has each structure converged again in HSE06. At each charge DFT relaxed starting structures about the site. Where a first round of those gave a form of the wanted sort, with an even number of electrons, a learned potential proposed more. The lowest form of that sort was taken, which needn't be the lowest in the cell. Where hops were searched, it then settled, step by step, into any lower minimum that it reaches with its charge kept, either over less than 0.2 eV or, if that minimum is no hop away, by a way no higher than its lowest hop. The film wasn't annealed about it. At −2 the added O is an oxide ion like the rest, and is taken to be the one that is left over when all O are matched to the perfect film's sites by the least movement. At 0 two O are bonded, as a peroxide. The first starts lay within about 3.5 Å of the chosen O, and were followed wherever they relaxed to. The charge −1, which has one hole within 4.2 Å of the added O, was searched from their forms. A single hole counts as trapped if two atoms have at least 0.45 of its spin in r²SCAN, by Hirshfeld's moments. r²SCAN tends to spread a hole, and to distort the film too little about it. It may find none where a hybrid would, and the hybrids' single points may bind one too weakly. That, or a missed form, would make the correlation energy U too low. So a hole was also relaxed in HSE06 directly, with the metals pushed back from one O near the defect, and the spin set there. It began from r²SCAN's lowest minimum, or from the form with no hole, and r²SCAN's starts may include its result. In \"HSE06, relaxed\", levels and comparisons between sites take the lower of the two forms, unless that hole went over 4.2 Å away. Where it's over 0.1 eV the lower, those comparisons leave out the other methods' values that involve this charge, as a film's means always do. They leave out those values in every method where HSE06's hole didn't stay at the defect, and r²SCAN's lies over 0.2 eV above one that spread or went elsewhere. A hop moves the defect by over 1.5 Å, or changes which anions are bonded to each other. It keeps its charge all the way, and in r²SCAN has a barrier back of at least 0.15 eV. Ways on which the charge leaves for a band weren't aimed at, and don't count. An oxide ion often moves by pushing on the next, so any O within 3 Å of it may make that move. But where the spare's own place moves no more than 1.5 Å, it's called a rearrangement, and isn't ranked among the ion's hops. A peroxide's paths were searched without spin, so a lower one on which its two holes part would be missed. A hop's barrier is r²SCAN's highest saddle over the start, with no zero-point energy or correction for images. Where it has several, those within 0.1 eV of that one were tested too, and some lower ones, as where its prefactor is large. So was every saddle at which a peroxide's bond is over 1.6 Å long, or shared with a third O, as the hybrids raise those. Its rate adds the waiting time over any of them that lengthens the wait by a quarter or more in some method. An untested one may still be the slowest. A rate is along that one way, and counts no time in any minimum but the start. A hop's end may fall further. A single hop may be undone, so these aren't the activation energies of diffusion. Climbing-image nudged elastic bands (NEBs) ran towards the likeliest neighbouring minima. A saddle was sought at each hump, and any that converged was relaxed down both sides, until saddles, or NEBs with no hump, joined the two ends, or a few rounds had run. The lowest hops found are given, with each sort of end in turn. Rates are from harmonic transition-state theory with quantum modes and no thermal expansion, times Skodje and Truhlar's tunnelling factor for a parabolic barrier. A prefactor is one saddle's rate divided by exp(−barrier/kT), so it includes the zero-point energy, which the barrier leaves out. Every method's rate has r²SCAN's prefactor, in which any other mode within 15 cm⁻¹ of zero counts as 15. The modes are the whole cell's, at the lower cutoff. Structures and charges are r²SCAN's. A way that was still unjoined after a few rounds of NEBs was dropped, unless those put it under every joined hop, in which case more were run. In, Ga and Zn count as bonded to O, F or N within 2.65, 2.35 and 2.5 Å, and to Cl within 0.35 more. Two anions are bonded within 2.1 Å, or 2.3 with Cl. A metal's count of O leaves out an added O₂. Its bond to O is broken or made if it passes that length by 0.15 Å on both sides.", "film's_making": "The film is modelled by 7 cubic, periodic and stoichiometric cells of 156 atoms, with no surface and no hydrogen of their own. A learned potential cooled each from a melt, at 30 K/ps from 1,900 to 700 K, at no pressure. Most compositions were cooled more slowly, but those like this one then tend to crystallise. 1 more of this film's cells was dropped for beginning to crystallise. r²SCAN relaxed the cells to zero pressure, though a cube keeps a shear stress of about 1 GPa, and aged them: it put a vacancy (neutral, and +2) or a proton at each O, or a hydride beside each metal atom, relaxed, undid that and relaxed again, and kept any form that was over 0.04 eV lower with no O–O or metal–metal bond. A wider search can still find lower ones. A sputtered or ALD film isn't made so, and its structure may differ.", "known_errors": "At 14 sites of seven such defects in two compositions, r²SCAN's search was repeated with about twice the starts and paths. Two, of F and Cl in an O's place, found lower starts and hadn't ended. Of the others' 14 lowest barriers, eight stayed within 0.05 eV, and six fell, by 3 to 23%, so a lower hop is often missed. Converged again in cells four times as large, in r²SCAN at the lower cutoff, 13 barriers moved by 0.06 eV (root mean square; 4% of their mean), and one of them by about 20%. Another, which moves 26 atoms, didn't converge there. At the same structures, 94 r²SCAN barriers, none of them O₂'s, differed in VASP by 0.05 eV (root mean square; 4% of their mean), and the oxide ion's by 9%. Against the RPA at the same structures, 131 barriers of F, Cl, N₂ and the oxide ion differed by 8% in r²SCAN, 4% in HSE06, 5% in DD-PBE0 and 14% in HISS (root mean squares, over their mean of 1.3 eV). But 31 of a peroxide were on average 5% under the RPA's in r²SCAN, and 28% over it in HSE06, 33% in DD-PBE0 and 55% in HISS. These defects' prefactors weren't tested, and nor was the harmonic approximation.", "lab_check": "We know of no measured barrier or rate that is surely this defect's, so these values are unchecked.", "cell": {"atoms": "Ga24 Zn48 O84", "side_Å": 12.56, "film's_density_g/cm³": 5.14}, "site": "cell 4, site 104, an O that was chosen at random, apart from its cell's others", "charges": [{"charge": "−2", "start": {"it_is": "an oxide ion", "its_anions": [{"atom": "O", "its_metals_(and_how_many_O_each_has)": "Ga at 1.82 Å (4 O), Zn at 1.93 Å (4 O), Zn at 2.03 Å (4 O)", "Bader_charge_e": -1.31}]}, "other_charges'_lowest_forms,_with_electrons_at_the_conduction_edge": {"0": {"away_Å": 2.4, "over_this_start,_with_that_move_but_no_barrier_eV": {"r²SCAN": 1.88, "HSE06": 2.37, "DD-PBE0": 3.38, "HISS": 3.29, "HSE06, relaxed": 2.39}}, "−1": {"away_Å": 0.4, "over_this_start,_with_that_move_but_no_barrier_eV": {"HSE06, relaxed": 1.73}}}, "search": "22 relaxations at neighbouring places, 25 NEBs and 28 saddles, some of which may be the same", "hops": [{"hop": "the spare oxide ion moves on", "the_spare's_place_moves,_whichever_O_takes_it,_by_Å": 1.98, "saddles_on_the_way": 4, "film's_change": {"furthest_move": "O by 1.98 Å", "move_over_0.5_Å": "3 O, 1 Zn and 1 Ga", "bonds_broken": "1 Ga–O and 2 Zn–O", "bonds_made": "1 Ga–O and 3 Zn–O"}, "saddle": {"its_unstable_mode_moves_most": "O", "moving_O's_metals": "Ga at 1.77 Å (4 O), Zn at 1.85 Å (4 O)", "atoms_within_3.5_Å_of_the_moving_O_xyz": "O 0.00 0.00 0.00; Ga -1.32 1.11 -0.41; Zn 1.32 -0.09 1.30; O 1.18 1.87 1.81; O -2.81 0.43 0.48; O -1.66 1.08 -2.25; Zn -1.14 -2.22 1.79; O -1.37 -2.76 -0.02; O -1.26 2.94 0.23; O 0.65 -1.85 2.67", "imaginary_wavenumber_cm⁻¹": 61}, "end": {"it_is": "an oxide ion", "its_anions": [{"atom": "O", "its_metals_(and_how_many_O_each_has)": "Ga at 1.84 Å (4 O), Zn at 1.95 Å (4 O), Zn at 2.00 Å (4 O)", "Bader_charge_e": -1.3}]}, "end_over_the_start_eV": {"r²SCAN": 0.13, "HSE06": 0.09, "DD-PBE0": 0.12, "HISS": 0.17, "HSE06, relaxed": 0.09}, "barrier_eV": {"r²SCAN": 0.72, "HSE06": 0.75, "DD-PBE0": 0.8, "HISS": 0.93, "HSE06, relaxed": 0.75}, "barrier's_range_across_methods": {"eV": 0.21, "percent_of_their_mean": 27}, "zero-point_change_eV": -0.06, "other_saddles_that_slow_it": [{"over_r²SCAN's_highest_eV": {"r²SCAN": -0.04, "HSE06": -0.08, "DD-PBE0": -0.1, "HISS": -0.15}, "imaginary_wavenumber_cm⁻¹": 48, "zero-point_change_eV": -0.03, "prefactor_THz": {"100 °C": 22.0, "250 °C": 21.0, "400 °C": 20.0}}], "rates": {"100 °C": {"prefactor_THz": 71.0, "log10_of_the_rate_per_second": {"r²SCAN": 3.9, "HSE06": 3.7, "DD-PBE0": 3.0, "HISS": 1.3, "HSE06, relaxed": 3.6}, "range_in_decades": 2.6}, "250 °C": {"prefactor_THz": 58.0, "log10_of_the_rate_per_second": {"r²SCAN": 6.5, "HSE06": 6.4, "DD-PBE0": 6.0, "HISS": 4.8, "HSE06, relaxed": 6.4}, "range_in_decades": 1.8}, "400 °C": {"prefactor_THz": 54.0, "log10_of_the_rate_per_second": {"r²SCAN": 8.0, "HSE06": 7.9, "DD-PBE0": 7.6, "HISS": 6.7, "HSE06, relaxed": 7.9}, "range_in_decades": 1.3}}, "notes": ["Its rates count the other saddle given too, while the barrier and the prefactor beside them are those of r²SCAN's highest alone. A height over it is from single points at both saddles, as the search left them, with spin tested only at a narrow gap. Relaxed HSE06 takes HSE06's."]}, {"hop": "the spare oxide ion moves on", "the_spare's_place_moves,_whichever_O_takes_it,_by_Å": 3.74, "saddles_on_the_way": 6, "film's_change": {"furthest_move": "O by 1.92 Å", "move_over_0.5_Å": "5 O, 8 Zn and 2 Ga", "bonds_broken": "3 Ga–O and 8 Zn–O", "bonds_made": "3 Ga–O and 11 Zn–O"}, "saddle": {"its_unstable_mode_moves_most": "O", "moving_O's_metals": "Ga at 1.80 Å (4 O), Ga at 1.90 Å (5 O)", "atoms_within_3.5_Å_of_the_moving_O_xyz": "O 0.00 0.00 0.00; Ga -1.55 0.85 -0.33; Ga 1.83 0.28 -0.45; O 0.99 0.57 -2.27; O 2.17 -1.30 0.54; Zn 0.95 -1.42 2.01; Ga -0.47 -0.51 -2.56; O -2.65 0.38 1.06; O -2.19 -0.17 -1.87; O 2.47 1.88 0.36; O -0.50 -0.71 3.05; O -1.71 2.51 -1.12; Zn -2.16 -1.23 2.34", "imaginary_wavenumber_cm⁻¹": 96}, "end": {"it_is": "an oxide ion", "its_anions": [{"atom": "O", "its_metals_(and_how_many_O_each_has)": "Ga at 1.87 Å (5 O), Zn at 1.95 Å (4 O), Zn at 2.03 Å (5 O)", "Bader_charge_e": -1.31}]}, "end_over_the_start_eV": {"r²SCAN": -0.22, "HSE06": -0.07, "DD-PBE0": -0.03, "HISS": 0.13, "HSE06, relaxed": -0.07}, "barrier_eV": {"r²SCAN": 0.79, "HSE06": 0.86, "DD-PBE0": 0.88, "HISS": 1.06, "HSE06, relaxed": 0.86}, "barrier's_range_across_methods": {"eV": 0.27, "percent_of_their_mean": 30}, "zero-point_change_eV": -0.04, "other_saddles_that_slow_it": [{"over_r²SCAN's_highest_eV": {"r²SCAN": -0.02, "HSE06": -0.03, "DD-PBE0": -0.01, "HISS": 0.04}, "imaginary_wavenumber_cm⁻¹": 110, "zero-point_change_eV": -0.06, "prefactor_THz": {"100 °C": 9.3, "250 °C": 6.8, "400 °C": 6.0}}], "rates": {"100 °C": {"prefactor_THz": 6.2, "log10_of_the_rate_per_second": {"r²SCAN": 1.9, "HSE06": 1.1, "DD-PBE0": 0.7, "HISS": -2.1, "HSE06, relaxed": 1.0}, "range_in_decades": 4.0}, "250 °C": {"prefactor_THz": 5.0, "log10_of_the_rate_per_second": {"r²SCAN": 4.9, "HSE06": 4.3, "DD-PBE0": 4.0, "HISS": 2.0, "HSE06, relaxed": 4.3}, "range_in_decades": 2.8}, "400 °C": {"prefactor_THz": 4.6, "log10_of_the_rate_per_second": {"r²SCAN": 6.5, "HSE06": 6.1, "DD-PBE0": 5.8, "HISS": 4.3, "HSE06, relaxed": 6.0}, "range_in_decades": 2.2}}, "notes": ["Its rates count the other saddle given too, while the barrier and the prefactor beside them are those of r²SCAN's highest alone. A height over it is from single points at both saddles, as the search left them, with spin tested only at a narrow gap. Relaxed HSE06 takes HSE06's.", "Much of the cell rearranges on the way, so its barrier and prefactor may depend strongly on the cell's size."]}], "barriers_of_the_other_hops_that_were_found,_in_r²SCAN_at_the_lower_cutoff_eV": [0.86, 1.07, 1.35, 1.53], "notes": ["r²SCAN's search also met a minimum 0.45 eV under the start, with the defect 1.8 Å away and 17 of the atoms moved by over 0.5 Å. That may be a gain of the film's own."]}, {"charge": "0", "start": {"it_is": "a peroxide ion", "bonds": ["O–O at 1.506 Å"], "its_anions": [{"atom": "O", "its_metals_(and_how_many_O_each_has)": "Zn at 2.01 Å (4 O), Zn at 2.04 Å (4 O), Zn at 2.22 Å (4 O)", "Bader_charge_e": -0.74}, {"atom": "O", "its_metals_(and_how_many_O_each_has)": "Zn at 2.00 Å (4 O), Zn at 2.09 Å (4 O)", "Bader_charge_e": -0.66}]}, "other_charges'_lowest_forms,_with_electrons_at_the_conduction_edge": {"−1": {"away_Å": 2.2, "over_this_start,_with_that_move_but_no_barrier_eV": {"HSE06, relaxed": -0.65}}, "−2": {"away_Å": 2.4, "over_this_start,_with_that_move_but_no_barrier_eV": {"r²SCAN": -1.88, "HSE06": -2.37, "DD-PBE0": -3.38, "HISS": -3.29, "HSE06, relaxed": -2.39}}}, "search": "36 relaxations at neighbouring places, 15 NEBs and 19 saddles, some of which may be the same", "hops": [{"hop": "the O–O bond passes to another pair of O", "saddles_on_the_way": 3, "film's_change": {"furthest_move": "O by 3.06 Å", "move_over_0.5_Å": "4 O and 1 Zn", "bonds_broken": "1 Ga–O and 7 Zn–O", "bonds_made": "1 Ga–O and 6 Zn–O"}, "saddle": {"its_unstable_mode_moves_most": "O", "bonds": ["O–O at 2.018 Å"], "its_anions": [{"atom": "O", "its_metals_(and_how_many_O_each_has)": "Ga at 1.86 Å (4 O), Ga at 1.95 Å (5 O), Ga at 2.25 Å (5 O)", "Bader_charge_e": -1.05}, {"atom": "O", "its_metals_(and_how_many_O_each_has)": "Zn at 2.04 Å (4 O), Ga at 2.10 Å (5 O), Zn at 2.44 Å (5 O)", "Bader_charge_e": -0.76}], "moving_O's_metals": "Zn at 2.04 Å (4 O), Ga at 2.10 Å (5 O), Zn at 2.44 Å (5 O)", "atoms_within_3.5_Å_of_the_moving_O_xyz": "O 0.00 0.00 0.00; O -1.85 -0.22 -0.77; Zn 1.68 -0.89 0.72; Ga -1.75 0.03 1.16; O 1.84 1.06 0.67; Zn 0.24 2.27 0.86; Ga -1.45 1.29 -1.79; O -1.17 1.57 1.99; O -0.64 2.69 -0.86; O -1.50 -1.56 2.02; Zn -0.71 -2.82 0.79; O 1.19 -2.49 1.67; O -0.68 -3.21 -1.07; O -0.86 0.58 -3.33", "imaginary_wavenumber_cm⁻¹": 223}, "end": {"it_is": "a peroxide ion", "bonds": ["O–O at 1.489 Å"], "its_anions": [{"atom": "O", "its_metals_(and_how_many_O_each_has)": "Ga at 1.90 Å (4 O), Ga at 2.03 Å (5 O)", "Bader_charge_e": -0.73}, {"atom": "O", "its_metals_(and_how_many_O_each_has)": "Ga at 1.90 Å (4 O), Zn at 2.49 Å (5 O)", "Bader_charge_e": -0.7}]}, "end_over_the_start_eV": {"r²SCAN": 0.6, "HSE06": 0.64, "DD-PBE0": 0.65, "HISS": 0.67, "HSE06, relaxed": 0.63}, "barrier_eV": {"r²SCAN": 1.55, "HSE06": 2.17, "DD-PBE0": 2.34, "HISS": 2.59, "HSE06, relaxed": 2.01}, "barrier's_range_across_methods": {"eV": 1.05, "percent_of_their_mean": 49}, "zero-point_change_eV": -0.1, "rates": {"100 °C": {"prefactor_THz": 830.0, "log10_of_the_rate_per_second": {"r²SCAN": -6.0, "HSE06": -14.4, "DD-PBE0": -16.7, "HISS": -20.1, "HSE06, relaxed": -12.3}, "range_in_decades": 14.1}, "250 °C": {"prefactor_THz": 550.0, "log10_of_the_rate_per_second": {"r²SCAN": -0.2, "HSE06": -6.2, "DD-PBE0": -7.8, "HISS": -10.2, "HSE06, relaxed": -4.7}, "range_in_decades": 10.1}, "400 °C": {"prefactor_THz": 460.0, "log10_of_the_rate_per_second": {"r²SCAN": 3.1, "HSE06": -1.6, "DD-PBE0": -2.8, "HISS": -4.7, "HSE06, relaxed": -0.4}, "range_in_decades": 7.8}}, "notes": ["At the saddle, in HSE06, DD-PBE0 and HISS, it's at least partly spin-polarised, though the structure was found without spin."]}], "barriers_of_the_other_hops_that_were_found,_in_r²SCAN_at_the_lower_cutoff_eV": [1.74, 1.98, 2.31], "notes": ["r²SCAN's search found a way at about 1.40 eV on which its charge or spin doesn't stay in place, and which isn't counted.", "In r²SCAN, HSE06, DD-PBE0, HISS and relaxed HSE06, another charge's lowest form lies under the top of every hop that was found, so it may sooner change its charge in a film that has free electrons. Doing so in place may take more."]}], "note_on_the_runs": "A run of rough relaxations has up to four, with the time of all and the steps of the longest.", "run_times": ["rough r²SCAN relaxations of a search, in our DFT code, 15 runs (157 atoms): 181 to 965 s each on 4 vCPUs (AMD EPYC, Intel Xeon).", "rough r²SCAN bands, with their saddles and descents, in our DFT code, 40 runs (157 atoms): 381 to 6,670 s each on 4 vCPUs (AMD EPYC, Intel Xeon).", "r²SCAN saddle search and single point, in our DFT code, 3 runs (157 atoms): 253 to 606 s each on 8 vCPUs (AMD EPYC, Intel Xeon).", "single points in HSE06, DD-PBE0, HISS, with the search for lower states, in our DFT code, 6 runs (157 atoms): 36 to 219 s each on one H100.", "HSE06 saddle search and single point, in our DFT code, 3 runs (157 atoms): 30 to 56 s each on one H100.", "r²SCAN relaxation and single point, in our DFT code, 3 runs (157 atoms): 153 to 214 s each on 8 vCPUs (AMD EPYC, Intel Xeon).", "HSE06 relaxation and single point, in our DFT code, 3 runs (157 atoms): 19 to 24 s each on one H100.", "the whole cell's rough r²SCAN force constants, by finite differences, in our DFT code, 7 runs (157 atoms): 136 to 194 s each on one H100.", "single points in r²SCAN, HSE06, DD-PBE0, HISS, with the search for lower states, in our DFT code, 4 runs (157 atoms): 37 to 61 s each on one H100."]}